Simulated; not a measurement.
{"title": "Electromigration barriers: the Ni interstitial in Ni5Al3", "crystal": {"formula": "Ni5Al3", "structure": "space group Cmmm", "space group": "Cmmm (65)", "r²SCAN conventional cell's edges in Å, and its angles": [6.577, 7.402, 3.728, 90.0, 90.0, 90.0]}, "method": "Plane-wave PAW DFT in our DFT code, in a periodic cell of 128 sites, at the perfect crystal's lattice at 0 K, with no spin–orbit coupling or zero-point energy. The learned potential PET-MAD proposed the starting structures, and gives none of the values. Structures and vibrations are r²SCAN's, without spin, with 0.25 eV of Gaussian smearing and k-points about 0.25 Å⁻¹ apart. Energies are single points on an interpolated mesh that is three times as fine, extrapolated from 0.15 eV of smearing to none, each with a search for lower electronic and magnetic states at 0.32 Å⁻¹. PBEsol and RPBE take those structures, scaled to their own volumes of the crystal. The smooth cutoff's middle is 480 eV in r²SCAN and 360 eV in the others. Each energy is corrected to zero pressure, by r²SCAN's stress and bulk modulus. The vibrations of form 2 were run separately, in 6 minutes on an H100, and aren't among its listed runs.", "lab_check": "This method missed its lab check. The main method differed from the measured values of 12 energies of vacancies' formation and migration by 12% on average; 5 elements' activation energies of self-diffusion by 3% on average; 5 elements' diffusion coefficients at high temperatures by a factor of 6.9 on average (all too low); 7 tracers' activation energies in compounds by 27% on average (5 too high); and 4 tracers' diffusion coefficients in compounds by a factor of 110 on average (all too low). Those are in Al, Co, Cu, Mo, MoSi2, Ni2Si, Ni3Al, NiAl, TiAl and W, and we found no firm value for Ru, Rh or Ir. Only the compounds' tracers were outside our limits. Compounds were taken as exactly stoichiometric, though a slight excess of one element can move their energies by more than these misses.", "our_tests": "In r²SCAN, in five or six crystals of high symmetry, cells of over twice the size moved 24 single defects' formation energies by 2% on average (0.13 eV at most), and 10 vacancies' barriers by 2% (0.08 eV). One of those cells' 9 searches for an interstitial missed its lowest form, by 0.2 eV. Denser k-points moved such energies by under 1% on average, and prefactors by up to threefold. A second search, on another potential, repeated 20 of 20 defects' barriers, and VASP's single points differed on 13 by under 1% on average (0.04 eV at most). A search can still miss a lower form or route. ", "about": "As this defect travels it carries 1 Ni atom with it. A migration barrier is the highest saddle of the lowest route found on which the defect advances without end, over the lowest form that has the same atoms, which needn't lie on that route. How much it carries depends on its number too, so the activation energy adds its formation energy, with atoms taken from or given to the bulk. That is an effective energy at 300 °C, with the chemical potentials that the bulk's single defects set at the exact composition. Rates are from classical harmonic transition-state theory, with the forms in equilibrium with each other, and are poor for barriers under about 0.15 eV. All methods use r²SCAN's vibrations of all the free atoms, in which any mode under 1.0 THz counts as that, but for a saddle's unstable one. Diffusion is that of a walk on the listed hops. A hop with no prefactor of its own takes that of r²SCAN's limiting one, and a form with no vibrations of its own takes the entropy of r²SCAN's lowest. The walk's count of parallel paths can be threefold off. The temperatures stand for a working chip, an accelerated test and the hottest step in making its wiring, at zero pressure. The current's force isn't calculated here. Lengths are in Å, volumes in Å³, charges in e and moments in μB. Bader charges are rough, and are left out where the program found their basins unstable.", "search": {"about": "The potential tried the extra atom's hops, alone and in exchange with a neighbour. The defect could have at most two further misplaced atoms or empty sites, within about 5 Å. It sought no saddle over 7 eV. r²SCAN screened the likely hops by single points, and refined the lowest routes by climbing-image elastic bands.", "on the potential": {"forms": 13, "elastic bands": 354}, "in r²SCAN": {"single points": 18, "relaxations": 6, "elastic bands": 4}}, "effective formation energy of its lowest form, eV": {"r²SCAN": 3.8, "PBEsol": 3.69, "RPBE": 3.35, "spread": "0.44 eV, or 12% of their mean size"}, "supercell": [[-6.5772, 7.4016, -7.4559], [-6.5772, -7.4016, 7.4559], [6.5772, 7.4016, 7.4559]], "perfect crystal, in r²SCAN": {"Al": {"mean Bader charge": 2.01, "mean Bader volume": 5.2}, "Ni": {"mean Bader charge": -1.2, "mean Bader volume": 15.06}}, "forms, with energies over each method's lowest": [{"form": 1, "energy, eV": {"r²SCAN": 0.0, "PBEsol": 0.0, "RPBE": 0.0}, "in r²SCAN": {"parts": [{"part": "Ni interstitial", "neighbours": {"Ni": "1 at 2.05, 2 at 2.24, 1 at 2.62", "Al": "1 at 2.17, 1 at 2.19, 2 at 2.50"}}], "dumbbell": "Ni and Ni share Ni's site, 2.05 Å apart along about ⟨010⟩.", "other atoms far off any site, with that distance": [["Ni", 1.03]], "structure": {"elements, in order": "Al48Ni81", "positions": [[-3.322, 0.0, -0.0096], [3.2727, 5.3297, 9.3198], [-3.3044, 2.0719, 1.864], [-3.322, 0.0001, 3.7375], [-3.2989, -2.0459, 5.5981], [-3.299, 2.046, 5.5981], [-6.5633, -3.7115, 3.7451], [-0.0078, 1.6259, 13.0549], [-6.5762, -1.6298, 5.6015], [-0.0271, 3.7228, -0.0086], [-0.2864, 1.7424, 1.8639], [0.0141, 5.7614, 1.8639], [-0.0272, 3.7228, 3.7365], [-0.0079, 1.626, 5.5847], [0.0008, 5.7718, 5.5825], [0.0138, 3.6902, 7.4386], [0.0415, 1.5936, 9.3198], [-6.582, -1.6504, 1.864], [-3.2909, 0.0001, 7.4625], [-3.2975, -2.0769, 9.3198], [-3.2974, 2.077, 9.3199], [3.2863, 7.4016, 3.7213], [3.2783, 5.3557, 5.5858], [-3.299, 2.0458, -1.8701], [-6.6044, 3.6788, -3.7194], [0.001, 9.0313, 5.5825], [-6.5851, 5.7757, -1.8712], [-6.5635, 3.7114, -0.0172], [-6.5821, 1.6504, 1.8639], [-6.5357, 5.8081, 1.8639], [-9.9598, 0.0, 0.075], [-3.0035, 5.136, 9.3204], [-9.5806, 2.2652, 1.8643], [-3.3825, 7.4016, -3.8029], [-3.2659, 5.3391, -1.8515], [-3.2659, 9.4641, -1.8515], [-3.2767, 7.4016, -0.0108], [-3.3156, 5.3553, 1.8639], [-3.3155, 9.4479, 1.8639], [-3.2767, 7.4016, 3.7386], [-3.2659, 5.3391, 5.5794], [-9.8431, 2.0625, -1.8766], [-6.5633, 3.7115, 3.7451], [-6.5761, 1.6298, 5.6015], [-6.5851, 5.7757, 5.599], [-0.0272, 11.0805, -0.0086], [0.014, 9.0417, 1.8639], [-6.8633, 5.6594, -5.5918], [-6.5669, 0.0, 0.0], [-4.9404, 1.8478, 0.0043], [1.6368, 5.5538, 7.4601], [-4.7748, 0.0, 1.864], [-1.8942, 0.0, 1.8639], [-6.5669, 0.0, 3.728], [-4.9405, 1.8478, 3.7236], [-4.9404, -1.8477, 3.7236], [-4.7704, 0.0, 5.606], [-1.8146, 0.0001, 5.5884], [-3.2539, 3.665, -3.6988], [-8.1872, -1.849, 3.7591], [-1.6272, 1.8234, 11.189], [-8.0581, -3.7103, 5.5905], [-5.0931, -3.6637, 5.5655], [-3.296, 3.7047, 0.0014], [-1.6491, 5.5621, 0.0021], [-1.686, 1.8429, -0.039], [-1.5152, 3.7621, 1.8639], [1.4803, 3.6275, 1.864], [-3.2959, 3.7047, 3.7265], [-1.6491, 5.5621, 3.7257], [-1.6858, 1.8428, 3.7669], [-1.481, 3.6914, 5.5933], [1.484, 3.7378, 5.6182], [-3.2538, 3.6652, 7.427], [-1.6103, 5.5526, 7.4251], [-1.6273, 1.8235, 7.4507], [-1.3601, 3.5789, 9.3199], [1.4626, 3.6942, 9.3198], [-0.0049, 7.4016, 0.0028], [-4.9368, 1.8554, 7.462], [-4.9368, -1.8553, 7.4619], [-4.7595, 0.0, 9.3198], [-1.8108, 0.0, 9.3198], [-0.005, 7.4015, 3.7252], [1.6403, 9.2569, 3.7219], [1.6404, 5.5462, 3.7219], [1.8068, 7.4015, 5.5778], [4.7626, 7.4016, 5.5953], [-3.2959, -3.7046, 3.7264], [-1.6859, -1.8427, 3.7668], [-1.649, 9.241, 3.7257], [-8.0582, 3.7102, -1.8626], [-5.0932, 3.6638, -1.8377], [-3.2538, -3.6651, 7.427], [-1.6273, -1.8233, 7.4507], [-8.1874, 1.8489, -0.0309], [-7.9375, 3.8227, 1.864], [-5.1145, 3.7074, 1.8639], [0.072, 0.0001, 0.0796], [-4.9349, -5.4129, 7.2993], [-4.9349, 5.4131, 7.2994], [-11.3667, -1.0271, 1.8638], [-8.3812, -0.0001, 1.864], [0.0721, 0.0002, 3.6483], [1.6422, 1.9885, 3.8843], [-4.9349, 5.4131, -3.5716], [-4.7502, 7.4016, -1.8641], [-1.836, 7.4016, -1.9047], [0.0188, 0.0001, 7.443], [1.6536, 1.8466, 7.4411], [-4.9237, 5.5551, -0.0148], [-4.7285, 7.4016, 1.8639], [-1.8156, 7.4015, 1.8639], [0.0189, 0.0, 11.1966], [1.6536, 1.8465, 11.1984], [-4.9236, 5.5551, 3.7425], [-4.7503, 7.4016, 5.5919], [-1.8361, 7.4016, 5.6326], [3.3234, 3.7365, 3.7569], [-1.6273, -1.8233, 11.189], [-8.1871, 1.849, 3.759], [-8.0581, 3.7103, 5.5904], [-5.0931, 3.6638, 5.5655], [3.2813, 3.697, 7.4573], [4.8913, 5.5589, 7.417], [-1.6491, 9.2411, 0.0022], [-1.5151, 11.0413, 1.8639], [1.4803, 11.1755, 1.864], [1.7874, 1.0272, 1.8638]]}}}, {"form": 2, "energy, eV": {"r²SCAN": 0.13, "PBEsol": 0.11, "RPBE": 0.11}, "in r²SCAN": {"parts": [{"part": "Ni interstitial", "neighbours": {"Ni": "1 at 2.05, 2 at 2.24, 2 at 2.61, 1 at 2.63", "Al": "2 at 2.18, 2 at 2.54"}}], "dumbbell": "Ni and Ni share Ni's site, 2.05 Å apart along about ⟨001⟩.", "other atoms far off any site, with that distance": [["Ni", 1.02]], "its vibrations' entropy over form 1's, with thermal expansion, in k": 0.2, "its share of these defects at 300 °C": 0.08}}, {"form": 3, "energy, eV": {"r²SCAN": 0.38, "PBEsol": 0.33, "RPBE": 0.41}, "in r²SCAN": {"parts": [{"part": "Ni interstitial", "neighbours": {"Ni": "1 at 2.00, 2 at 2.20, 2 at 2.26", "Al": "1 at 2.38, 4 at 2.59"}}], "dumbbell": "Ni and Ni share Ni's site, 2.00 Å apart along about ⟨100⟩.", "other atoms far off any site, with that distance": [["Ni", 1.0]]}}, {"form": 4, "energy, eV": {"r²SCAN": 0.4, "PBEsol": 0.35, "RPBE": 0.42}, "in r²SCAN": {"parts": [{"part": "Ni interstitial", "neighbours": {"Ni": "1 at 2.04, 1 at 2.18, 2 at 2.24, 1 at 2.61", "Al": "1 at 2.18, 2 at 2.56"}}], "dumbbell": "Ni and Ni share Ni's site, 2.04 Å apart along about ⟨010⟩.", "other atoms far off any site, with that distance": [["Ni", 1.02]]}}, {"form": 5, "energy, eV": {"r²SCAN": 0.43, "PBEsol": 0.37, "RPBE": 0.43}, "in r²SCAN": {"parts": [{"part": "Ni interstitial", "neighbours": {"Ni": "1 at 2.05, 3 at 2.23, 1 at 2.63", "Al": "1 at 2.15, 2 at 2.59, 2 at 2.65"}}], "dumbbell": "Ni and Ni share Ni's site, 2.05 Å apart along about ⟨001⟩.", "other atoms far off any site, with that distance": [["Ni", 1.02]]}}], "hops, with energies likewise": [{"hop": 1, "from form": 2, "to form": 1, "moves": ["Ni goes 1.18 Å", "Ni goes 0.88 Å, from off the sites to Ni's site", "Ni goes 0.87 Å along about ⟨021⟩, from Ni's site to off the sites"], "saddle, eV": {"r²SCAN": 0.46, "PBEsol": 0.45, "RPBE": 0.41}, "r²SCAN Vineyard prefactor from form 1, THz": 4.5}, {"hop": 2, "from form": 3, "to form": 4, "moves": ["Ni goes 1.06 Å along about ⟨110⟩", "Ni goes 0.84 Å, from Ni's site to off the sites"], "saddle, eV": {"r²SCAN": 0.57, "PBEsol": 0.51, "RPBE": 0.56}, "r²SCAN Vineyard prefactor from form 1, THz": 11.0}, {"hop": 3, "from form": 5, "to form": 3, "moves": ["Ni goes 1.17 Å along about ⟨102⟩", "Ni goes 0.87 Å, from off the sites to Ni's site"], "saddle, eV": {"r²SCAN": 0.67, "PBEsol": 0.6, "RPBE": 0.65}}], "directions": {"along a": {"the hops in one period of r²SCAN's route, each in some orientation and sense": [2, 2], "limiting hop": {"r²SCAN": 2, "PBEsol": 2, "RPBE": 2}, "migration barrier, eV": {"r²SCAN": 0.57, "PBEsol": 0.51, "RPBE": 0.56, "spread": "0.06 eV, or 11% of their mean size"}, "form 1 isn't on this route, whose barrier from its own lowest form is, in eV": {"r²SCAN": 0.19, "PBEsol": 0.18, "RPBE": 0.16}, "activation energy, with its formation, eV": {"r²SCAN": 4.36, "PBEsol": 4.2, "RPBE": 3.92, "spread": "0.45 eV, or 11% of their mean size"}, "r²SCAN migration volume": 1.9, "rates": {"r²SCAN unstable mode, i THz": 2.1, "r²SCAN Vineyard prefactor from form 1, in the fixed cell, THz": 11.0, "prefactor with thermal expansion, as used, THz": 27.0, "log10 of the passages over one such saddle each way, per second, over the number of defects in the lowest form": {"100 °C": {"r²SCAN": 5.8, "PBEsol": 6.6, "RPBE": 5.8, "spread": 0.8}, "300 °C": {"r²SCAN": 8.4, "PBEsol": 9.0, "RPBE": 8.5, "spread": 0.6}, "400 °C": {"r²SCAN": 9.2, "PBEsol": 9.6, "RPBE": 9.2, "spread": 0.4}}}, "log10 of the defect's own diffusion coefficient at 300 °C, in cm²/s": {"r²SCAN": -6.9, "PBEsol": -6.3, "RPBE": -6.9}, "limiting saddle, in r²SCAN": {"moving atoms": [{"element": "Ni", "off the straight line": 0.04, "neighbours": {"Ni": "1 at 2.06, 1 at 2.09, 2 at 2.23, 1 at 2.36", "Al": "1 at 2.26, 2 at 2.51"}}, {"element": "Ni", "off the straight line": 0.02, "neighbours": {"Ni": "1 at 2.09, 1 at 2.24, 2 at 2.34", "Al": "1 at 2.26, 2 at 2.48, 2 at 2.61"}}], "structure": {"elements, in order": "Al48Ni81", "positions": [[-3.0922, -0.0617, 0.0], [3.3421, 5.3052, 9.3376], [-3.289, 2.0538, 1.8522], [-3.1865, 0.0027, 3.7981], [-3.2941, -2.0592, 5.5955], [-3.2901, 2.0636, 5.5882], [-6.5742, -3.6675, 3.7098], [0.0094, 1.6514, 13.0398], [-6.5756, -1.6251, 5.5793], [-0.0052, 3.7221, 0.0], [0.0094, 1.6514, 1.8719], [0.0015, 5.7764, 1.8764], [0.003, 3.7341, 3.746], [0.0041, 1.6581, 5.5989], [-0.0135, 5.8056, 5.6263], [0.0028, 3.706, 7.4558], [0.0041, 1.6582, 9.3128], [-6.5908, -1.5959, 1.8295], [-3.3162, 0.0182, 7.4558], [-3.294, -2.0592, 9.3162], [-3.2902, 2.0636, 9.3235], [3.3908, 7.4043, 3.6576], [3.342, 5.3052, 5.574], [-3.2889, 2.0538, -1.8523], [-6.5863, 3.6671, -3.7212], [0.0219, 9.0146, 5.6367], [-6.586, 5.7671, -1.8644], [-6.7116, 3.7907, -0.0001], [-6.5553, 1.6131, 1.8191], [-6.5861, 5.7671, 1.8643], [-9.8706, -0.0118, -0.0001], [-3.3285, 5.3256, 9.347], [-9.9082, 2.0706, 1.88], [-3.368, 7.4071, -3.683], [-3.2662, 5.3554, -1.8692], [-3.2929, 9.4687, -1.8614], [-3.2822, 7.3981, -0.0001], [-3.2661, 5.3554, 1.869], [-3.293, 9.4686, 1.8613], [-3.368, 7.4071, 3.6829], [-3.3286, 5.3256, 5.5647], [-9.9082, 2.0706, -1.8801], [-6.5863, 3.6671, 3.7211], [-6.574, 1.6258, 5.5799], [-6.5674, 5.7486, 5.5844], [0.027, 11.0733, -0.0001], [0.0033, 9.0273, 1.8758], [-6.5675, 5.7485, -5.5845], [-4.8857, 2.458, -0.0001], [1.6873, 5.4879, 7.4558], [-4.6311, -0.1169, 2.0576], [-1.7743, 0.0005, 1.9036], [-6.5728, -0.0016, 3.7137], [-4.9164, 1.833, 3.7212], [-4.9183, -1.8628, 3.7596], [-4.7628, 0.0022, 5.582], [-1.7867, 0.0133, 5.6399], [-3.2899, 3.7001, -3.719], [-8.2312, -1.8344, 3.7251], [-1.6241, 1.8733, 11.1765], [-8.0273, -3.6927, 5.5711], [-5.1165, -3.691, 5.5922], [-3.0964, 3.8055, -0.0001], [-1.5801, 5.6181, -0.0001], [-1.6071, 1.8626, 0.0], [-1.4502, 3.7088, 1.8847], [1.4607, 3.7106, 1.8636], [-3.2899, 3.7002, 3.7188], [-1.654, 5.5672, 3.7307], [-1.6241, 1.8733, 3.7352], [-1.4888, 3.698, 5.5875], [1.4793, 3.7198, 5.5959], [-3.3654, 3.6366, 7.4558], [-1.7933, 5.3641, 7.4558], [-1.6395, 1.8594, 7.4558], [-1.4888, 3.698, 9.3241], [1.4793, 3.7198, 9.3158], [0.0141, 7.4214, -0.0001], [-4.9514, 1.8265, 7.4558], [-4.9508, -1.8304, 7.4559], [-4.7628, 0.0021, 9.3297], [-1.7867, 0.0133, 9.2717], [0.0044, 7.4, 3.742], [1.6608, 9.2345, 3.7346], [1.6589, 5.5388, 3.6961], [1.9461, 7.2847, 5.3981], [4.8029, 7.402, 5.5522], [-3.2892, -3.7059, 3.7267], [-1.6168, -1.8683, 3.7414], [-1.6521, 9.2383, 3.7276], [-8.0848, 3.6959, -1.8885], [-5.1039, 3.7803, -1.9198], [-3.3327, -3.6648, 7.4558], [-1.6825, -1.8101, 7.4558], [-8.3305, 1.9474, -0.0001], [-8.0848, 3.6958, 1.8884], [-5.1039, 3.7803, 1.9196], [-0.001, -0.0059, 0.0], [-4.945, -5.5474, 7.4558], [-4.9359, 5.544, 7.4559], [-11.3534, 0.0032, 1.8587], [-8.5018, 0.0149, 1.9818], [0.0051, 0.0072, 3.7416], [1.6217, 1.8703, 3.7454], [-4.957, 5.5506, -3.73], [-4.7815, 7.4003, -1.8295], [-1.8134, 7.412, -1.8721], [0.0134, -0.0023, 7.4558], [1.6462, 1.8571, 7.4558], [-4.9244, 5.5175, 0.0], [-4.7814, 7.4002, 1.8294], [-1.8134, 7.412, 1.872], [0.0051, 0.0072, 11.1701], [1.6217, 1.8702, 11.1663], [-4.957, 5.5506, 3.7299], [-4.7762, 7.4048, 5.597], [-1.9245, 7.4165, 5.4739], [3.288, 3.6956, 3.729], [-1.6167, -1.8682, 11.1702], [-8.2293, 1.8368, 3.7281], [-8.0301, 3.6733, 5.5932], [-5.1159, 3.6801, 5.5765], [3.3116, 3.6834, 7.4558], [4.9891, 5.497, 7.4558], [-1.6369, 9.2408, -0.0001], [-1.4529, 11.0748, 1.8626], [1.4613, 11.0817, 1.8792], [-5.3009, 0.4131, 0.0], [-7.2964, -0.09, 0.0]]}}}, "along b": {"the hops in one period of r²SCAN's route, each in some orientation and sense": [1, 1, 1, 1], "limiting hop": {"r²SCAN": 1, "PBEsol": 1, "RPBE": 1}, "migration barrier, eV": {"r²SCAN": 0.46, "PBEsol": 0.45, "RPBE": 0.41, "spread": "0.06 eV, or 13% of their mean size"}, "activation energy, with its formation, eV": {"r²SCAN": 4.26, "PBEsol": 4.14, "RPBE": 3.76, "spread": "0.50 eV, or 12% of their mean size"}, "r²SCAN migration volume": 0.7, "rates": {"r²SCAN unstable mode, i THz": 3.0, "r²SCAN Vineyard prefactor from form 1, in the fixed cell, THz": 4.5, "prefactor with thermal expansion, as used, THz": 6.3, "log10 of the passages over one such saddle each way, per second, over the number of defects in the lowest form": {"100 °C": {"r²SCAN": 6.5, "PBEsol": 6.7, "RPBE": 7.3, "spread": 0.8}, "300 °C": {"r²SCAN": 8.7, "PBEsol": 8.9, "RPBE": 9.2, "spread": 0.5}, "400 °C": {"r²SCAN": 9.3, "PBEsol": 9.4, "RPBE": 9.8, "spread": 0.5}}}, "log10 of the defect's own diffusion coefficient at 300 °C, in cm²/s": {"r²SCAN": -6.1, "PBEsol": -5.8, "RPBE": -5.7}, "limiting saddle, in r²SCAN": {"moving atoms": [{"element": "Ni", "off the straight line": 0.09, "neighbours": {"Ni": "1 at 2.09, 1 at 2.11, 1 at 2.37, 1 at 2.40", "Al": "1 at 2.13, 1 at 2.19, 1 at 2.44"}}, {"element": "Ni", "off the straight line": 0.02, "neighbours": {"Ni": "1 at 2.09, 1 at 2.32, 1 at 2.37, 1 at 2.49, 1 at 2.56", "Al": "2 at 2.25, 1 at 2.43, 1 at 2.56"}}, {"element": "Ni", "off the straight line": 0.03, "neighbours": {"Ni": "1 at 2.11, 1 at 2.32, 1 at 2.39, 1 at 2.55, 1 at 2.64", "Al": "1 at 2.25, 1 at 2.28, 1 at 2.38, 1 at 2.49"}}], "structure": {"elements, in order": "Al48Ni81", "positions": [[-3.3542, 0.0277, 0.0218], [3.4083, 5.2428, 9.3182], [-2.884, 2.2505, 1.9841], [-3.3215, 0.0335, 3.6791], [-3.2793, -2.0552, 5.5914], [-3.29, 2.0604, 5.5885], [-6.5917, -3.7147, 3.7329], [0.0043, 1.6337, 13.0395], [-6.5698, -1.6307, 5.5907], [0.041, 3.7095, -0.0175], [0.0106, 1.6532, 1.8691], [0.0488, 5.8121, 1.8546], [0.0353, 3.7225, 3.7586], [0.0305, 1.6301, 5.6265], [-0.0046, 5.7733, 5.6085], [-0.0116, 3.6878, 7.4529], [0.0222, 1.6342, 9.3067], [-6.7575, -1.7224, 1.859], [-3.2758, 0.0, 7.445], [-3.3016, -2.0486, 9.3145], [-3.3139, 2.0559, 9.3234], [3.3156, 7.4007, 3.719], [3.2913, 5.3501, 5.597], [-3.1402, 2.0822, -1.9602], [-6.6174, 3.7032, -3.7395], [-0.1622, 9.0068, 5.5014], [-6.5828, 5.7601, -1.859], [-6.5273, 3.6538, 0.0051], [-6.8834, 1.6678, 1.9493], [-6.5756, 5.7536, 1.8607], [-9.898, -0.0063, -0.0039], [-3.3049, 5.3229, 9.3121], [-9.8831, 2.0655, 1.8706], [-3.3227, 7.3893, -3.7131], [-3.2842, 5.3395, -1.851], [-3.3148, 9.4529, -1.8415], [-3.289, 7.3926, 0.0045], [-3.2748, 5.3258, 1.8613], [-3.3117, 9.4716, 1.8514], [-3.3059, 7.39, 3.7157], [-3.3091, 5.3424, 5.5991], [-9.8683, 2.0491, -1.8732], [-6.6246, 3.712, 3.7431], [-6.5737, 1.6289, 5.5769], [-6.5774, 5.7618, 5.5899], [0.0058, 11.0915, -0.011], [0.0208, 9.0213, 1.8658], [-6.5854, 5.7567, -5.5964], [-6.5442, 0.0267, 0.0393], [1.6326, 5.4869, 7.4161], [-4.8204, -0.5871, 1.9427], [-1.7942, 0.0039, 1.8553], [-6.5647, -0.0241, 3.7086], [-4.9417, 1.9176, 3.756], [-4.9389, -1.9542, 3.8175], [-4.7489, 0.0045, 5.5789], [-1.8182, -0.0026, 5.5752], [-3.2835, 3.7088, -3.7488], [-8.2486, -1.8518, 3.7506], [-1.6117, 1.8399, 11.1403], [-8.0244, -3.6714, 5.5996], [-5.0878, -3.7283, 5.6002], [-3.2987, 3.6699, -0.0023], [-1.6358, 5.5581, -0.0062], [-1.6014, 1.8577, -0.019], [-1.3249, 3.8428, 1.8651], [1.4725, 3.7094, 1.8667], [-3.258, 3.7399, 3.7779], [-1.6287, 5.5709, 3.7379], [-1.5555, 1.8534, 3.8186], [-1.4743, 3.7083, 5.6027], [1.487, 3.6989, 5.6002], [-3.3003, 3.6915, 7.4543], [-1.6705, 5.5497, 7.4338], [-1.6494, 1.8445, 7.4537], [-1.4941, 3.6592, 9.3113], [1.4685, 3.7453, 9.3251], [0.0083, 7.4051, -0.0123], [-4.931, 1.8451, 7.4457], [-4.9156, -1.8349, 7.4416], [-4.7353, 0.0146, 9.3203], [-1.8074, -0.0031, 9.3069], [0.0011, 7.3917, 3.7138], [1.6407, 9.2584, 3.7732], [1.6589, 5.5539, 3.7245], [1.8078, 7.3516, 5.5195], [4.7654, 7.3929, 5.6098], [-3.2701, -3.717, 3.7384], [-1.6394, -1.8367, 3.7361], [-1.6783, 9.2304, 3.6824], [-8.0636, 3.7058, -1.8492], [-5.0977, 3.7966, -1.9723], [-3.3031, -3.6939, 7.4549], [-1.6355, -1.8643, 7.4532], [-8.2683, 1.847, -0.0147], [-8.0851, 3.7356, 1.8497], [-5.0889, 3.7439, 1.9421], [0.0116, -0.0027, -0.0006], [-4.9307, -5.5567, 7.4569], [-4.9479, 5.5426, 7.458], [-11.3496, 0.0005, 1.8625], [-8.4754, -0.0347, 1.8697], [0.0145, -0.006, 3.7341], [1.6401, 1.8509, 3.7363], [-4.9412, 5.5616, -3.7535], [-4.7676, 7.3844, -1.848], [-1.8177, 7.3964, -1.8606], [-0.0023, -0.0088, 7.4581], [1.6457, 1.8507, 7.4664], [-4.9336, 5.5415, 0.0055], [-4.7637, 7.3895, 1.8585], [-1.8161, 7.3957, 1.8582], [0.0032, -0.0061, 11.1778], [1.6425, 1.8528, 11.1786], [-4.9409, 5.5541, 3.7359], [-4.7697, 7.3999, 5.5854], [-1.8571, 7.3674, 5.5908], [3.2794, 3.7096, 3.7346], [-1.6506, -1.8455, 11.1833], [-8.2921, 1.8412, 3.7961], [-8.0709, 3.6971, 5.6063], [-5.108, 3.7045, 5.5935], [3.2984, 3.6891, 7.4456], [4.941, 5.5603, 7.4433], [-1.6398, 9.2366, -0.0049], [-1.4397, 11.0518, 1.8417], [1.4565, 11.0953, 1.8703], [-4.9537, 1.9147, -0.6231], [-4.7746, 1.4524, 1.4105]]}}}, "along c": {"the hops in one period of r²SCAN's route, each in some orientation and sense": [1, 1], "limiting hop": {"r²SCAN": 1, "PBEsol": 1, "RPBE": 1}, "energies and rates": "the same as along b", "log10 of the defect's own diffusion coefficient at 300 °C, in cm²/s": {"r²SCAN": -6.2, "PBEsol": -6.0, "RPBE": -5.7}}}, "for reference, copper's vacancy, calculated alike": {"migration barrier, eV": {"r²SCAN": 0.81, "PBEsol": 0.82, "RPBE": 0.69}, "activation energy, with its formation, eV": {"r²SCAN": 1.96, "PBEsol": 2.07, "RPBE": 1.68}}, "run_times": ["r²SCAN relaxation of the crystal, and its stresses in each functional, in our DFT code (8 atoms): 132 s on 16 vCPUs (AMD EPYC).", "r²SCAN relaxation in our DFT code (128 atoms): 7 s on one H200.", "r²SCAN single point, with a search for lower electronic states, in our DFT code (128 atoms): 25 s on one H200.", "PBEsol single point, with a search for lower electronic states, in our DFT code (128 atoms): 14 s on one H200.", "RPBE single point, with a search for lower electronic states, in our DFT code (128 atoms): 18 s on one H200.", "r²SCAN vibrations in our DFT code, 2 runs (128 atoms): 17 to 18 s each on one H200.", "search for forms and paths on a learned potential (129 atoms): 4,851 s on 16 vCPUs (AMD EPYC).", "r²SCAN single points on proposed structures in our DFT code, 3 runs (129 atoms): 239 to 737 s each on 16 vCPUs (AMD EPYC, Intel Xeon).", "r²SCAN relaxation in our DFT code, 4 runs (129 atoms): 108 to 294 s each on 16 vCPUs (AMD EPYC, Intel Xeon).", "r²SCAN climbing-image elastic band in our DFT code, 4 runs (129 atoms): 23 to 29 s each on one H100.", "r²SCAN relaxation in our DFT code, 2 runs (129 atoms): 11 s each on one H100.", "r²SCAN single point, with a search for lower electronic states, in our DFT code, 2 runs (129 atoms): 1,304 to 2,219 s each on 16 vCPUs (Intel Xeon).", "PBEsol single point, with a search for lower electronic states, in our DFT code, 2 runs (129 atoms): 161 to 624 s each on 16 vCPUs (AMD EPYC, Intel Xeon).", "RPBE single point, with a search for lower electronic states, in our DFT code, 2 runs (129 atoms): 165 to 286 s each on 16 vCPUs (AMD EPYC).", "r²SCAN single point, with a search for lower electronic states, in our DFT code, 6 runs (129 atoms): 29 to 35 s each on one H100.", "PBEsol single point, with a search for lower electronic states, in our DFT code, 6 runs (129 atoms): 17 to 23 s each on one H100.", "RPBE single point, with a search for lower electronic states, in our DFT code, 6 runs (129 atoms): 17 to 21 s each on one H100.", "r²SCAN vibrations, for some of the atoms, in our DFT code, 4 runs (129 atoms): 2,735 to 4,523 s each on 16 vCPUs (AMD EPYC, Intel Xeon 6975P-C).", "r²SCAN vibrations, for some of the atoms, in our DFT code, 15 runs (129 atoms): 104 to 133 s each on one H100."]}